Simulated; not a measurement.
{"material": "I4/mmm Sr₂ZnN₂(110) on P6₃mc BeO(10-10)", "family": "junctions of semiconductors and insulators", "design": {"substrate": "BeO", "film": "Sr2ZnN2", "fit": 1}, "method": "One abrupt interface between two stoichiometric slabs in vacuum, at 0 K, with the film strained to the substrate. Each crystal was relaxed beforehand in r²SCAN+rVV10 in VASP. The learned potential PET-MAD ranked its faces and endings, and with D3 chose the arrangement, and but for a ferromagnet set the film's thinning and inner displacements and each slab's far face, which DFT holds as they are. r²SCAN+rVV10 in our DFT code (PAW, 480 eV, dipole correction) relaxed up to 6 Å on each side of the interface, and the same atoms of each slab alone, for up to three pairs of endings. The values are those of the pair with the highest work of separation less what its two cuts cost in the potential. Band edges are those of the unstrained bulk crystals in HSE06, plus any spin–orbit shift from r²SCAN in VASP, lined up by the atoms' potentials in each slab's middle, and followed to the interface along any field there.", "check_against_measurements": {"summary": "The valence offsets were compared with published measurements on 103 pairs, whatever face was measured, and the conduction offsets on 40, many of them derived from measured gaps. They were 0.91 and 0.93 eV off (root mean square). Half of the valence offsets were within 0.38 eV, but 19 missed by over 1 eV, and the worst by 3.9 eV. Sorted afterwards, those with a face that is said to be made neutral by a partly filled plane, or with a warning of a field, did no better than predicting no change, and those with a gap of over 6 eV were about 1.2 eV off. The work and the dipole are unchecked. About a fifth of the library was added after this comparison: most of its magnets, ordered alloys and semimetals, every crystal of over 24 atoms, and those with Pr, Nd or a noble gas.", "properties": {"valence offset": {"bar": "missed, with a mean error in a change of 0.92 eV, against a bar of 0.35 and 1.76 for predicting no change", "least_change_taken_as_resolved": "0.95 eV"}, "conduction offset": {"bar": "missed, with a mean error in a change of 0.70 eV, against a bar of 0.35 and 1.42 for predicting no change", "least_change_taken_as_resolved": "0.95 eV"}}}, "known_limit": "Our DFT code often warns that a k-mesh, which is shifted off Γ, lacks the crystal's symmetry. For 107 bulk crystals with that warning, the HSE06 gaps were within 0.1 eV of VASP's. Its effect on the slabs is untested.", "warnings": ["Nothing tests whether the two crystals would react, or whether this interface could be grown. Other faces, endings or oxygen contents can give very different values."], "substrate": {"formula": "BeO", "space_group": "P6_3mc", "lattice_lengths_A": [2.689, 2.689, 4.366], "face": "(10-10)", "cells_in_the_ending": 1, "outer_planes_before_relaxing": "BeO, BeO at 0.8 Å, BeO at 2.3 Å", "hse06_gap_eV": 9.59, "spin_orbit_coupling_included": false, "bare_ionisation_energy_eV": 8.48, "bare_electron_affinity_eV": -1.11}, "film": {"formula": "Sr2ZnN2", "space_group": "I4/mmm", "lattice_lengths_A": [3.841, 3.841, 12.784], "face": "(110)", "cells_in_the_ending": 1, "outer_planes_before_relaxing": "Sr₂ZnN₂, Sr₂ZnN₂ at 2.7 Å", "hse06_gap_eV": 1.62, "spin_orbit_coupling_included": true, "bare_ionisation_energy_eV": 3.86, "bare_electron_affinity_eV": 2.24}, "fit": "2 cells of Sr₂ZnN₂(110) on 6 of BeO(10-10), with [1-10] along [1-210], in 70.4 Å² and 258 atoms; the film is strained by +2.5% and −1.0% in the plane and −0.4% along its normal", "values": {"valence_offset_eV": 3.48, "conduction_offset_eV": -4.49, "work_of_separation_J_per_m2": 0.87, "shortest_distance_across_A": 1.75, "interface_dipole_eV": -1.14, "alignment": "straddling (type I), with the lower conduction edge in Sr₂ZnN₂ and the higher valence edge in Sr₂ZnN₂"}, "standard_errors": {}, "definitions": {"valence_offset_eV": "The film's valence edge less the substrate's.", "conduction_offset_eV": "The film's conduction edge less the substrate's.", "work_of_separation_J_per_m2": "The energy to part the interface into two relaxed slabs, with the film still strained.", "shortest_distance_across_A": "The shortest distance between an atom of the substrate and one of the film.", "interface_dipole_eV": "How far joining raises the film's levels against the substrate's, from where a common vacuum level puts them."}, "search": ["the learned potential PET-MAD, with D3's dispersion, relaxed 32 placings, and has a work of separation of 1.02 J/m² for this one", "BeO ends, before relaxing and in one cell of its face, in BeO, BeO at 0.8 Å, BeO at 2.3 Å", "Sr₂ZnN₂ ends, before relaxing and in one cell of its face, in Sr₂ZnN₂, Sr₂ZnN₂ at 2.7 Å"], "other_endings": [], "bonding": "shortest distance across 1.75 Å (N–Be, the film's atom first); contacts within 1.17 times their covalent radii and 0.7 Å of both atoms' shortest: N–Be 2.8 per nm² at 1.75–1.78 Å, Zn–O 1.4 per nm² at 2.13 Å, Sr–O 5.7 per nm² at 2.52–2.91 Å, Sr–Be 2.8 per nm² at 2.84–2.86 Å", "structure": {"cell_A": [[5.377, 0.0, 0.0], [0.0, 13.099, 0.0], [0.0, 0.0, 51.84]], "symbols": "Be O Be O Be O Be O Be O Be O Be O Be O Be O Be O Be O Be O Be O Be O Be O Be O Be O Be O Be O Be O Be O Be O Be O Be O Be O Be O Be O Be O Be O Be O Be O Be O Be O Be O Be O Be O Be O Be O Be O Be O Be O Be O Be O Be O Be O Be O Be O Be O Be O Be O Be O Be O Be O Be O Be O Be O Be O Be O Be O Be O Be O Be O Be O Be O Be O Be O Be O Be O Be O Be O Be O Be O Be O Be O Be O Be O Be O Be O Be O Be O Be O Be O Be O Be O Sr Sr Zn N N Sr Sr Zn N N Sr Sr Zn N N Sr Sr Zn N N Sr Sr Zn N N Sr Sr Zn N N Sr Sr Zn N N Sr Sr Zn N N Sr Sr Zn N N Sr Sr Zn N N Sr Sr Zn N N Sr Sr Zn N N Sr Sr Zn N N Sr Sr Zn N N Sr Sr Zn N N Sr Sr Zn N N Sr Sr Zn N N Sr Sr Zn N N", "substrate_atoms": 168, "positions_from_the_learned_potential_A": [[2.69, 4.23, 6.79], [2.69, 2.74, 6.57], [1.34, 2.2, 7.2], [1.34, 0.54, 7.27], [1.34, 4.35, 8.89], [1.34, 2.72, 8.86], [2.69, 2.19, 9.62], [2.69, 0.54, 9.62], [2.69, 4.37, 11.18], [2.69, 2.72, 11.18], [1.34, 2.18, 11.95], [1.34, 0.53, 11.95], [1.34, 4.37, 13.5], [1.34, 2.72, 13.5], [2.69, 2.18, 14.28], [2.69, 0.53, 14.28], [2.69, 4.37, 15.83], [2.69, 2.72, 15.83], [1.34, 2.18, 16.61], [1.34, 0.53, 16.61], [1.34, 4.38, 18.15], [1.34, 2.72, 18.17], [5.37, 2.17, 18.86], [0.01, 0.54, 18.92], [2.68, 4.42, 20.53], [2.69, 2.74, 20.5], [1.34, 2.05, 20.85], [1.34, 0.58, 21.22], [2.69, 8.59, 6.79], [2.69, 7.11, 6.57], [1.34, 6.56, 7.2], [1.34, 4.9, 7.27], [1.34, 8.72, 8.89], [1.34, 7.09, 8.86], [2.69, 6.56, 9.62], [2.69, 4.9, 9.62], [2.69, 8.73, 11.18], [2.69, 7.08, 11.18], [1.34, 6.55, 11.95], [1.34, 4.9, 11.95], [1.34, 8.73, 13.5], [1.34, 7.08, 13.5], [2.69, 6.55, 14.28], [2.69, 4.9, 14.28], [2.69, 8.73, 15.83], [2.69, 7.08, 15.83], [1.34, 6.55, 16.61], [1.34, 4.9, 16.61], [1.34, 8.75, 18.16], [1.34, 7.1, 18.15], [0.04, 6.55, 18.9], [0.01, 4.91, 18.92], [2.69, 8.71, 20.52], [2.68, 7.08, 20.51], [1.34, 6.51, 21.5], [1.35, 4.9, 21.26], [2.69, 12.96, 6.79], [2.69, 11.48, 6.57], [1.34, 10.93, 7.2], [1.34, 9.27, 7.27], [1.34, 13.08, 8.89], [1.34, 11.45, 8.86], [2.69, 10.93, 9.62], [2.69, 9.27, 9.62], [2.69, 13.1, 11.18], [2.69, 11.45, 11.18], [1.34, 10.92, 11.95], [1.34, 9.27, 11.95], [1.34, 13.1, 13.5], [1.34, 11.45, 13.5], [2.69, 10.92, 14.28], [2.69, 9.27, 14.28], [2.69, 13.1, 15.83], [2.69, 11.45, 15.83], [1.34, 10.92, 16.61], [1.34, 9.27, 16.61], [1.34, 0.0, 18.15], [1.35, 11.45, 18.17], [0.04, 10.9, 18.93], [5.37, 9.27, 18.93], [2.7, 13.08, 20.53], [2.67, 11.44, 20.57], [1.35, 10.75, 21.53], [1.35, 9.21, 21.17], [5.38, 4.23, 6.79], [5.38, 2.74, 6.57], [4.03, 2.2, 7.2], [4.03, 0.54, 7.27], [4.03, 4.35, 8.89], [4.03, 2.72, 8.86], [5.38, 2.19, 9.62], [5.38, 0.54, 9.62], [5.38, 4.37, 11.18], [5.38, 2.72, 11.18], [4.03, 2.18, 11.95], [4.03, 0.53, 11.95], [4.03, 4.37, 13.5], [4.03, 2.72, 13.5], [5.38, 2.18, 14.28], [5.38, 0.53, 14.28], [5.38, 4.37, 15.83], [5.38, 2.72, 15.83], [4.03, 2.18, 16.61], [4.03, 0.53, 16.61], [4.03, 4.39, 18.15], [4.03, 2.73, 18.16], [2.7, 2.16, 18.86], [2.68, 0.54, 18.92], [0.01, 4.42, 20.53], [0.0, 2.74, 20.5], [4.03, 2.07, 20.99], [4.03, 0.58, 21.13], [5.38, 8.59, 6.79], [5.38, 7.11, 6.57], [4.03, 6.56, 7.2], [4.03, 4.9, 7.27], [4.03, 8.72, 8.89], [4.03, 7.09, 8.86], [5.38, 6.56, 9.62], [5.38, 4.9, 9.62], [5.38, 8.73, 11.18], [5.38, 7.08, 11.18], [4.03, 6.55, 11.95], [4.03, 4.9, 11.95], [4.03, 8.73, 13.5], [4.03, 7.08, 13.5], [5.38, 6.55, 14.28], [5.38, 4.9, 14.28], [5.38, 8.73, 15.83], [5.38, 7.08, 15.83], [4.03, 6.55, 16.61], [4.03, 4.9, 16.61], [4.03, 8.74, 18.15], [4.03, 7.08, 18.18], [2.65, 6.55, 18.9], [2.68, 4.91, 18.92], [0.0, 8.71, 20.52], [0.01, 7.09, 20.51], [4.03, 6.41, 20.72], [4.03, 4.98, 21.18], [5.38, 12.96, 6.79], [5.38, 11.48, 6.57], [4.03, 10.93, 7.2], [4.03, 9.27, 7.27], [4.03, 13.08, 8.89], [4.03, 11.45, 8.86], [5.38, 10.93, 9.62], [5.38, 9.27, 9.62], [5.38, 13.1, 11.18], [5.38, 11.45, 11.18], [4.03, 10.92, 11.95], [4.03, 9.27, 11.95], [4.03, 13.1, 13.5], [4.03, 11.45, 13.5], [5.38, 10.92, 14.28], [5.38, 9.27, 14.28], [5.38, 13.1, 15.83], [5.38, 11.45, 15.83], [4.03, 10.92, 16.61], [4.03, 9.27, 16.61], [4.03, 13.09, 18.16], [4.03, 11.45, 18.2], [2.65, 10.9, 18.93], [2.7, 9.27, 18.93], [5.36, 13.08, 20.53], [0.01, 11.44, 20.57], [4.03, 10.75, 20.82], [4.03, 9.29, 21.27], [1.35, 4.34, 45.21], [4.04, 6.58, 45.21], [1.34, 8.73, 45.27], [1.34, 6.9, 45.16], [4.03, 4.02, 45.17], [4.03, 4.25, 42.54], [1.34, 6.67, 42.54], [4.03, 8.74, 42.59], [4.03, 6.9, 42.58], [1.34, 4.02, 42.58], [1.35, 4.26, 39.86], [4.03, 6.66, 39.86], [1.35, 8.74, 39.86], [1.34, 6.91, 39.86], [4.04, 4.01, 39.87], [4.04, 4.26, 37.16], [1.34, 6.66, 37.16], [4.03, 8.74, 37.16], [4.03, 6.91, 37.16], [1.35, 4.01, 37.16], [1.35, 4.26, 34.45], [4.03, 6.66, 34.45], [1.35, 8.74, 34.45], [1.34, 6.91, 34.45], [4.04, 4.01, 34.45], [4.04, 4.26, 31.75], [1.34, 6.66, 31.75], [4.03, 8.74, 31.75], [4.03, 6.91, 31.75], [1.35, 4.01, 31.75], [1.35, 4.26, 29.04], [4.03, 6.66, 29.04], [1.35, 8.74, 29.04], [1.34, 6.91, 29.04], [4.04, 4.01, 29.04], [4.03, 4.24, 26.4], [1.35, 6.64, 26.27], [4.03, 8.68, 26.23], [4.03, 6.85, 26.18], [1.35, 4.05, 26.39], [1.34, 4.25, 23.64], [4.03, 6.46, 23.54], [1.35, 8.79, 23.23], [1.34, 6.89, 23.24], [4.04, 3.87, 23.95], [4.04, 10.89, 45.21], [1.35, 0.03, 45.21], [4.03, 2.18, 45.27], [4.02, 0.35, 45.16], [1.34, 10.57, 45.17], [1.35, 10.8, 42.54], [4.03, 0.12, 42.54], [1.34, 2.19, 42.59], [1.34, 0.35, 42.58], [4.03, 10.57, 42.58], [4.04, 10.81, 39.86], [1.34, 0.11, 39.86], [4.03, 2.19, 39.86], [4.03, 0.36, 39.86], [1.35, 10.56, 39.87], [1.35, 10.81, 37.16], [4.03, 0.11, 37.16], [1.35, 2.19, 37.16], [1.34, 0.36, 37.16], [4.04, 10.56, 37.16], [4.04, 10.81, 34.45], [1.34, 0.11, 34.45], [4.03, 2.19, 34.45], [4.03, 0.36, 34.45], [1.35, 10.56, 34.45], [1.35, 10.81, 31.75], [4.03, 0.11, 31.75], [1.35, 2.19, 31.75], [1.34, 0.36, 31.75], [4.04, 10.56, 31.75], [4.04, 10.81, 29.04], [1.34, 0.11, 29.04], [4.03, 2.19, 29.04], [4.03, 0.36, 29.04], [1.35, 10.56, 29.04], [1.35, 10.84, 26.29], [4.03, 0.09, 26.45], [1.35, 2.21, 26.37], [1.34, 0.36, 26.44], [4.03, 10.51, 26.27], [4.03, 10.89, 23.65], [1.35, 0.11, 23.68], [4.04, 2.07, 23.89], [4.03, 0.26, 24.04], [1.34, 10.72, 23.34]], "relaxed_positions_A": [[2.69, 4.23, 6.79], [2.69, 2.74, 6.57], [1.34, 2.2, 7.2], [1.34, 0.54, 7.27], [1.34, 4.35, 8.89], [1.34, 2.72, 8.86], [2.69, 2.19, 9.62], [2.69, 0.54, 9.62], [2.69, 4.37, 11.18], [2.69, 2.72, 11.18], [1.34, 2.18, 11.95], [1.34, 0.53, 11.95], [1.34, 4.37, 13.5], [1.34, 2.72, 13.5], [2.69, 2.18, 14.28], [2.69, 0.53, 14.28], [2.69, 4.37, 15.83], [2.69, 2.72, 15.83], [1.34, 2.18, 16.61], [1.34, 0.53, 16.61], [1.34, 4.38, 18.17], [1.34, 2.72, 18.16], [5.37, 2.17, 18.88], [0.01, 0.54, 18.92], [2.67, 4.42, 20.55], [2.69, 2.74, 20.5], [1.34, 2.05, 20.89], [1.34, 0.59, 21.24], [2.69, 8.59, 6.79], [2.69, 7.11, 6.57], [1.34, 6.56, 7.2], [1.34, 4.9, 7.27], [1.34, 8.72, 8.89], [1.34, 7.09, 8.86], [2.69, 6.56, 9.62], [2.69, 4.9, 9.62], [2.69, 8.73, 11.18], [2.69, 7.08, 11.18], [1.34, 6.55, 11.95], [1.34, 4.9, 11.95], [1.34, 8.73, 13.5], [1.34, 7.08, 13.5], [2.69, 6.55, 14.28], [2.69, 4.9, 14.28], [2.69, 8.73, 15.83], [2.69, 7.08, 15.83], [1.34, 6.55, 16.61], [1.34, 4.9, 16.61], [1.34, 8.75, 18.18], [1.34, 7.1, 18.15], [0.04, 6.55, 18.92], [0.01, 4.91, 18.92], [2.69, 8.71, 20.54], [2.68, 7.08, 20.51], [1.34, 6.5, 21.53], [1.34, 4.89, 21.28], [2.69, 12.96, 6.79], [2.69, 11.48, 6.57], [1.34, 10.93, 7.2], [1.34, 9.27, 7.27], [1.34, 13.08, 8.89], [1.34, 11.45, 8.86], [2.69, 10.93, 9.62], [2.69, 9.27, 9.62], [2.69, 13.1, 11.18], [2.69, 11.45, 11.18], [1.34, 10.92, 11.95], [1.34, 9.27, 11.95], [1.34, 13.1, 13.5], [1.34, 11.45, 13.5], [2.69, 10.92, 14.28], [2.69, 9.27, 14.28], [2.69, 13.1, 15.83], [2.69, 11.45, 15.83], [1.34, 10.92, 16.61], [1.34, 9.27, 16.61], [1.34, 0.0, 18.16], [1.34, 11.45, 18.17], [0.04, 10.91, 18.95], [5.37, 9.27, 18.93], [2.7, 13.08, 20.56], [2.68, 11.44, 20.57], [1.34, 10.74, 21.56], [1.34, 9.21, 21.17], [5.38, 4.23, 6.79], [5.38, 2.74, 6.57], [4.03, 2.2, 7.2], [4.03, 0.54, 7.27], [4.03, 4.35, 8.89], [4.03, 2.72, 8.86], [5.38, 2.19, 9.62], [5.38, 0.54, 9.62], [5.38, 4.37, 11.18], [5.38, 2.72, 11.18], [4.03, 2.18, 11.95], [4.03, 0.53, 11.95], [4.03, 4.37, 13.5], [4.03, 2.72, 13.5], [5.38, 2.18, 14.28], [5.38, 0.53, 14.28], [5.38, 4.37, 15.83], [5.38, 2.72, 15.83], [4.03, 2.18, 16.61], [4.03, 0.53, 16.61], [4.03, 4.39, 18.17], [4.03, 2.72, 18.16], [2.7, 2.17, 18.88], [2.68, 0.54, 18.92], [0.01, 4.41, 20.55], [0.0, 2.74, 20.5], [4.03, 2.08, 21.03], [4.03, 0.59, 21.12], [5.38, 8.59, 6.79], [5.38, 7.11, 6.57], [4.03, 6.56, 7.2], [4.03, 4.9, 7.27], [4.03, 8.72, 8.89], [4.03, 7.09, 8.86], [5.38, 6.56, 9.62], [5.38, 4.9, 9.62], [5.38, 8.73, 11.18], [5.38, 7.08, 11.18], [4.03, 6.55, 11.95], [4.03, 4.9, 11.95], [4.03, 8.73, 13.5], [4.03, 7.08, 13.5], [5.38, 6.55, 14.28], [5.38, 4.9, 14.28], [5.38, 8.73, 15.83], [5.38, 7.08, 15.83], [4.03, 6.55, 16.61], [4.03, 4.9, 16.61], [4.03, 8.74, 18.17], [4.03, 7.08, 18.18], [2.65, 6.55, 18.92], [2.68, 4.91, 18.92], [0.0, 8.71, 20.54], [0.01, 7.08, 20.51], [4.03, 6.42, 20.78], [4.03, 4.98, 21.18], [5.38, 12.96, 6.79], [5.38, 11.48, 6.57], [4.03, 10.93, 7.2], [4.03, 9.27, 7.27], [4.03, 13.08, 8.89], [4.03, 11.45, 8.86], [5.38, 10.93, 9.62], [5.38, 9.27, 9.62], [5.38, 13.1, 11.18], [5.38, 11.45, 11.18], [4.03, 10.92, 11.95], [4.03, 9.27, 11.95], [4.03, 13.1, 13.5], [4.03, 11.45, 13.5], [5.38, 10.92, 14.28], [5.38, 9.27, 14.28], [5.38, 13.1, 15.83], [5.38, 11.45, 15.83], [4.03, 10.92, 16.61], [4.03, 9.27, 16.61], [4.03, 13.09, 18.18], [4.03, 11.45, 18.2], [2.65, 10.91, 18.95], [2.7, 9.27, 18.93], [5.36, 13.08, 20.56], [0.01, 11.44, 20.57], [4.03, 10.76, 20.87], [4.03, 9.29, 21.27], [1.35, 4.31, 45.27], [4.03, 6.55, 45.27], [1.34, 8.7, 45.33], [1.33, 6.86, 45.23], [4.03, 3.98, 45.23], [4.03, 4.22, 42.61], [1.34, 6.64, 42.6], [4.03, 8.7, 42.65], [4.03, 6.86, 42.64], [1.34, 3.99, 42.65], [1.35, 4.23, 39.93], [4.03, 6.62, 39.93], [1.34, 8.7, 39.93], [1.34, 6.88, 39.93], [4.04, 3.97, 39.93], [4.03, 4.23, 37.22], [1.34, 6.62, 37.22], [4.03, 8.7, 37.22], [4.03, 6.88, 37.22], [1.35, 3.97, 37.22], [1.35, 4.23, 34.52], [4.03, 6.62, 34.51], [1.34, 8.7, 34.51], [1.34, 6.88, 34.51], [4.04, 3.97, 34.52], [4.03, 4.23, 31.81], [1.34, 6.62, 31.81], [4.03, 8.7, 31.81], [4.03, 6.88, 31.81], [1.35, 3.97, 31.81], [1.35, 4.23, 29.1], [4.03, 6.62, 29.1], [1.34, 8.7, 29.1], [1.34, 6.88, 29.1], [4.04, 3.97, 29.1], [4.03, 4.2, 26.45], [1.34, 6.6, 26.34], [4.03, 8.65, 26.3], [4.03, 6.82, 26.25], [1.35, 4.03, 26.43], [1.34, 4.18, 23.7], [4.03, 6.4, 23.62], [1.34, 8.77, 23.25], [1.34, 6.87, 23.25], [4.04, 3.83, 23.95], [4.03, 10.86, 45.27], [1.35, -0.0, 45.27], [4.03, 2.15, 45.33], [4.02, 0.31, 45.23], [1.34, 10.53, 45.23], [1.34, 10.77, 42.61], [4.03, 0.09, 42.6], [1.34, 2.15, 42.65], [1.34, 0.31, 42.64], [4.03, 10.54, 42.65], [4.03, 10.78, 39.93], [1.34, 0.07, 39.93], [4.03, 2.15, 39.93], [4.03, 0.33, 39.93], [1.35, 10.52, 39.93], [1.35, 10.78, 37.22], [4.03, 0.07, 37.22], [1.34, 2.15, 37.22], [1.34, 0.33, 37.22], [4.04, 10.52, 37.22], [4.03, 10.78, 34.52], [1.34, 0.07, 34.51], [4.03, 2.15, 34.51], [4.03, 0.33, 34.51], [1.35, 10.52, 34.52], [1.35, 10.78, 31.81], [4.03, 0.07, 31.81], [1.34, 2.15, 31.81], [1.34, 0.33, 31.81], [4.04, 10.52, 31.81], [4.03, 10.78, 29.1], [1.34, 0.07, 29.1], [4.03, 2.15, 29.1], [4.03, 0.33, 29.1], [1.35, 10.52, 29.1], [1.35, 10.81, 26.34], [4.03, 0.07, 26.5], [1.34, 2.18, 26.44], [1.34, 0.33, 26.49], [4.03, 10.48, 26.34], [4.03, 10.87, 23.72], [1.34, 0.1, 23.74], [4.03, 2.02, 23.93], [4.03, 0.21, 24.06], [1.34, 10.71, 23.34]], "largest_force_eV_per_A": 0.028}, "run_times": ["structure search with the learned potential PET-MAD and D3 (258 atoms): 649 s on 16 vCPUs (AMD EPYC).", "r²SCAN+rVV10 potentials and edges of a bulk crystal in our DFT code, 2 runs (4 to 5 atoms): 3 to 4 s each on 16 vCPUs (AMD EPYC).", "HSE06 band edges of a bulk crystal in our DFT code, 2 runs (4 to 5 atoms): 4 to 6 s each on 16 vCPUs (AMD EPYC).", "r²SCAN+rVV10 relaxation of a slab in our DFT code, 3 runs (90 to 258 atoms): 119 to 886 s each on 16 vCPUs (AMD EPYC, Intel Xeon).", "r²SCAN+rVV10 single point of a slab in our DFT code, 3 runs (90 to 258 atoms): 45 to 188 s each on 16 vCPUs (AMD EPYC)."]}